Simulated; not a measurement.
{"property": "energy of a planar fault", "host": "AlN", "host_structure": "wurtzite", "fault": "inversion domain boundary of the type IDB* on (1 0 -1 0)", "condition": "10×10²⁰ free holes per cm³", "series": ["The inversion domain boundary of the type IDB* on (1 0 -1 0) in wurtzite AlN, by free carriers"], "definition": "The energy is the excess over the perfect crystal, for each unit of the fault's area. The two elements change places across the boundary, and one side is shifted by c/2, so that as built no like atoms bond. The carriers have a uniform background of opposite charge in place of dopants, in the neutral crystal's lattice. The smearing weakens their binding, and a deep level can draw only on the carriers of this short cell.", "method": "r²SCAN, with plane waves and PAW, in a periodic cell of 88 atoms with no vacuum, and two boundaries in its 59 Å. Its structure was searched for in the unstrained neutral crystal. The learned potential PET-MAD relaxed 4 shaken starts, and 4 in cells doubled in the plane. r²SCAN relaxed the ideal structure, the potential's lowest and a shake of the best, with the atoms and the cell's third vector free. No atom was added or removed. The best was then shaken and relaxed again with the free carriers, so a quite different form that this favours would be missed. The plane waves faded out smoothly about a cutoff of 510 eV, with Gaussian smearing of 0.1 eV, and energies are taken to zero width. It was relaxed on 16×10×1 k-points, and its energy is on 33×20×2. The DFT code's search for lower electronic states ran on each final structure, on the coarser mesh, and included magnetic ones. HSE06, PBEsol and LDA repeated it as single points on r²SCAN's structures, at 480, 480 and 480 eV. The structures were scaled by 1.002 for PBEsol and 0.994 for LDA, which brings the pure host to that functional's own volume. HSE06 took the coarser mesh, and its energies add r²SCAN's change from that to the finer one. There is no spin–orbit coupling, and no vibration or temperature. Neighbours are listed out to 2.30 Å, or to 1.22 times the nearest one's distance if that is more.", "known_errors": "Boundaries of this sort haven't been checked against measurements. Cells half as long again moved 14 faults' energies by 1.2 mJ/m² (0.5%) on average, and at most by 9 (2.5%). A search with about three times the starts changed none of 19 boundaries drawn at random. The effect of strain or of carriers hasn't been checked against measurements.", "fault_energy_mJ_per_m2": {"r2SCAN": 234, "HSE06": 230, "PBEsol": 241, "LDA": 254}, "agreement": "The methods agree on the sign. They span 24, or 10% of their mean size.", "at_the_fault_r2SCAN": {"energy_for_each_cell_of_the_plane_meV": 225.8, "area_of_that_cell_ang2": 15.47, "on_the_coarser_mesh_mJ_per_m2": 234, "expansion_along_the_normal_ang": 0.028, "nearest_inequivalent_atoms": [{"element": "Al", "height_ang": -4.5, "neighbours_ang": "3 N at 1.887, 1 N at 1.904", "bader_charge_e": 2.5}, {"element": "N", "height_ang": -4.5, "neighbours_ang": "2 Al at 1.884, 1 Al at 1.889, 1 Al at 1.904", "bader_charge_e": -2.48}, {"element": "Al", "height_ang": -3.61, "neighbours_ang": "2 N at 1.884, 1 N at 1.896, 1 N at 1.901", "bader_charge_e": 2.5}, {"element": "N", "height_ang": -3.6, "neighbours_ang": "3 Al at 1.888, 1 Al at 1.901", "bader_charge_e": -2.48}, {"element": "Al", "height_ang": -1.81, "neighbours_ang": "2 N at 1.871, 1 N at 1.890, 1 N at 1.896", "bader_charge_e": 2.51}, {"element": "N", "height_ang": -1.81, "neighbours_ang": "2 Al at 1.871, 2 Al at 1.896", "bader_charge_e": -2.49}, {"element": "Al", "height_ang": -0.94, "neighbours_ang": "2 N at 1.871, 1 N at 1.880, 1 N at 1.929", "bader_charge_e": 2.5}, {"element": "N", "height_ang": -0.94, "neighbours_ang": "2 Al at 1.871, 1 Al at 1.880, 1 Al at 1.929", "bader_charge_e": -2.47}]}, "perfect_crystal_r2SCAN": {"space_group": "P6_3mc (186)", "unstrained_cell_to_which_the_indices_refer": {"a_ang": 3.107, "b_ang": 3.107, "c_ang": 4.979, "alpha": 90.0, "beta": 90.0, "gamma": 120.0}, "bulk_modulus_at_fixed_shape_and_sites_GPa": 211, "unstrained_gap_eV": 4.91, "atoms": [{"element": "Al", "neighbours_ang": "3 N at 1.887, 1 N at 1.904", "bader_charge_e": 2.5}, {"element": "N", "neighbours_ang": "3 Al at 1.887, 1 Al at 1.904", "bader_charge_e": -2.48}]}, "structure_r2SCAN": {"space_group": "Pnnm (58)", "cell_ang": [[3.107, 0.0, 0.0], [0.0, 4.979, 0.0], [0.0, 0.0, 59.255]], "atoms_ang": ["Al 0.000 -0.032 0.870", "N 0.000 3.042 0.870", "Al 1.553 2.457 1.767", "N 1.553 0.553 1.767", "Al 1.553 -0.033 3.561", "N 1.553 3.042 3.561", "Al 0.000 2.457 4.458", "N 0.000 0.553 4.458", "Al 0.000 -0.033 6.252", "N 0.000 3.042 6.252", "Al 1.553 2.456 7.147", "N 1.553 0.553 7.149", "Al 1.553 -0.033 8.942", "N 1.553 3.042 8.943", "Al 0.000 2.452 9.831", "N 0.000 0.551 9.840", "Al 0.000 -0.037 11.637", "N 0.000 3.046 11.631", "Al 1.553 2.468 12.499", "N 1.553 0.538 12.506", "N 1.553 2.560 14.377", "Al 1.553 0.631 14.384", "N 0.000 0.052 15.252", "Al 0.000 3.135 15.247", "N 0.000 2.547 17.043", "Al 0.000 0.646 17.053", "N 1.553 0.057 17.941", "Al 1.553 3.132 17.941", "N 1.553 2.546 19.734", "Al 1.553 0.643 19.737", "N 0.000 0.056 20.631", "Al 0.000 3.132 20.631", "N 0.000 2.546 22.425", "Al 0.000 0.642 22.425", "N 1.553 0.056 23.322", "Al 1.553 3.131 23.322", "N 1.553 2.545 25.116", "Al 1.553 0.641 25.116", "N 0.000 0.056 26.013", "Al 0.000 3.131 26.013", "N 0.000 2.545 27.807", "Al 0.000 0.641 27.807", "N 1.553 0.056 28.704", "Al 1.553 3.131 28.704", "N 1.553 2.545 30.498", "Al 1.553 0.641 30.498", "N 0.000 0.056 31.395", "Al 0.000 3.131 31.395", "N 0.000 2.546 33.189", "Al 0.000 0.642 33.188", "N 1.553 0.056 34.086", "Al 1.553 3.131 34.085", "N 1.553 2.546 35.879", "Al 1.553 0.642 35.879", "N 0.000 0.056 36.776", "Al 0.000 3.132 36.774", "N 0.000 2.546 38.570", "Al 0.000 0.642 38.570", "N 1.553 0.058 39.467", "Al 1.553 3.136 39.458", "N 1.553 2.542 41.259", "Al 1.553 0.646 41.264", "N 0.000 0.071 42.133", "Al 0.000 3.120 42.127", "Al 0.000 -0.022 44.011", "N 0.000 3.028 44.005", "Al 1.553 2.453 44.874", "N 1.553 0.557 44.880", "Al 1.553 -0.037 46.680", "N 1.553 3.041 46.671", "Al 0.000 2.456 47.568", "N 0.000 0.552 47.568", "Al 0.000 -0.034 49.364", "N 0.000 3.042 49.362", "Al 1.553 2.456 50.259", "N 1.553 0.553 50.259", "Al 1.553 -0.033 52.053", "N 1.553 3.042 52.053", "Al 0.000 2.457 52.950", "N 0.000 0.553 52.949", "Al 0.000 -0.032 54.744", "N 0.000 3.042 54.743", "Al 1.553 2.457 55.640", "N 1.553 0.553 55.640", "Al 1.553 -0.032 57.434", "N 1.553 3.043 57.434", "Al 0.000 2.457 58.331", "N 0.000 0.553 58.331"]}, "notes_on_the_results": {"doubts": ["In HSE06 the DFT code warned of excitonic_instability. That is a numerical caution on a cell with little or no gap, and not a finding."]}, "run_times": ["r²SCAN relaxation of the perfect crystal, in the DFT code (4 atoms): 10 s on 8 vCPUs (AMD EPYC).", "a search of a boundary's structures on the learned potential PET-MAD (88 atoms): 56 s on 16 vCPUs (AMD EPYC).", "r²SCAN relaxation of a fault, with single points of it and of the perfect crystal, in the DFT code (88 atoms): 711 s on 16 vCPUs (AMD EPYC).", "r²SCAN relaxation of a fault under its strain or carriers, with single points of it and of the perfect crystal, in the DFT code, in which at least one calculation stopped for want of memory (88 atoms): 2,045 s on 16 vCPUs (AMD EPYC).", "HSE06 single points on r²SCAN's structures, in the DFT code (88 atoms): 1,702 s on 60 vCPUs (Intel Xeon).", "PBEsol search for the perfect crystal's volume, in the DFT code (4 atoms): 4 s on 8 vCPUs (AMD EPYC).", "PBEsol single points on r²SCAN's structures, in the DFT code, 2 runs (88 atoms): 140 to 384 s each on 32 vCPUs (Intel Xeon).", "LDA search for the perfect crystal's volume, in the DFT code (4 atoms): 4 s on 8 vCPUs (AMD EPYC).", "LDA single points on r²SCAN's structures, in the DFT code, 2 runs (88 atoms): 160 to 255 s each on 32 vCPUs (Intel Xeon)."]}